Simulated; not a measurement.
{"formula": "Y10Ge3Te3", "space_group": "P-62m", "property": "plasma frequency and Fermi velocity", "method": {"name": "r²SCAN", "program": "The DFT code and BoltzTraP2 26.3.1", "known_error": "In our tests on 28 metals, its plasma frequencies missed the measured ones by 13% in the median and were mostly too high, most of all in the magnets Fe and FeSn, at 1.7 and 2.6 times the measured."}, "notes": ["BoltzTraP2 interpolated the bands from 297 irreducible k-points. The sums over the Fermi surface are at 300 K, without spin–orbit coupling. The plasma frequency is Drude's, unscreened. All electrons are taken to have one mean free path λ, which isn't calculated. Correlations that make electrons heavier are left out.", "These are the figures of the magnetic order that is given, and can change much with that order."], "caution": "The crystal's structure or ground state is in some doubt; see the notes after the results.", "structure": {"cell": {"a": 8.786, "c": 6.249}, "sites": [["Y", "3f", 0.2482, 0, 0], ["Y", "3g", 0.7508, 0, 0.5], ["Y", "4h", "1/3", "2/3", 0.2425], ["Ge", "3f", 0.6146, 0, 0], ["Te", "3g", 0.3896, 0, 0.5]], "relaxed_in": "r²SCAN", "starting_structure": "a guess, made by putting other elements into a known structure and scaling its cell"}, "values": {"plasma_frequency_eV": 2.24, "rms_fermi_velocity_1e5_m_per_s": 3.0, "resistivity_times_mean_free_path_1e-16_ohm_m2": 34.7, "lowest_plasma_frequency_eV": 1.94, "highest_plasma_frequency_eV": 2.75, "resistivity_times_mean_free_path_along_best_axis_1e-16_ohm_m2": 26.3, "resistivity_times_mean_free_path_along_worst_axis_1e-16_ohm_m2": 41.4, "spin_polarisation_of_current_percent": 46}, "ground_state": {"method": "r²SCAN", "program": "dft", "energy_above_hull_meV_per_atom": 78, "magnetic_order": "ferromagnetic"}, "notes_on_the_results": {"notes": ["The plasma frequency is 1.94 eV in the ab plane and 2.75 along c, with a root mean square of 2.24.", "The resistivity times λ is 41.4 × 10⁻¹⁶ Ω m² in the ab plane and 26.3 along c, with a harmonic mean of 34.7.", "The mean plasma frequency is 1.92 eV for the majority spin and 1.16 eV for the minority spin, which add in squares. In these sums the two spins have 0.24 and 0.32 states per eV and atom, with root-mean-square velocities of 3.89 and 2.06 × 10⁵ m/s. With one relaxation time, the current's spin polarisation is 46%, in favour of the majority spin.", "The remaining notes are on the crystal's structure and ground state.", "DFT often gives a metal weak moments that the real one lacks, so this one's may not be real."]}, "run_times": {"this_property": ["r²SCAN single point with band energies, 7 runs (16 atoms, 288 k-points, spin-polarised): from 75 s (bands at 30 k-points) to 5.7 min (bands at 320 k-points) on 16 vCPUs (Intel Xeon), summing to 23 min.", "BoltzTraP2, band interpolation and Boltzmann transport, 4 runs (16 atoms): from 4 s (14 bands, 30 irreducible k-points) to 6 s (15 bands, 297 irreducible k-points) on 4 vCPUs (AMD EPYC), summing to 21 s.", "Together these used 6.3 vCPU-hours."]}}